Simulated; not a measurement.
{"property": "local vibrational modes of a defect", "host": "In₀.₅Ga₀.₅As, with In and Ga in alternate (001) planes (the real alloy is mostly random)", "formula": "InGaAs2", "defect": "Si on a site of Ga paired with a vacancy of In", "symbol": "Si_Ga–v_In", "charge": "0", "space_group_of_the_host": "P-4m2", "series": ["Local modes of Si on a site of Ga paired with another defect, in In₀.₅Ga₀.₅As, with In and Ga in alternate (001) planes (the real alloy is mostly random)", "Local modes of Si_Ga–v_In in In₀.₅Ga₀.₅As, with In and Ga in alternate (001) planes (the real alloy is mostly random), by charge", "Local modes of Si_Ga–v_In(0) across hosts"], "method": "Every value is calculated by DFT, and not measured, in the plane-wave PAW program VASP 6.6.1, and is in the meta-GGA r²SCAN unless it's under another method's name. The cell has 64 sites, on the lattice of r²SCAN in our DFT code, with a shifted 2×2×2 k-mesh, a cutoff of 500 eV and the PAW files As_GW, Ga_d_GW, In_d and Si. Each run began with a rough one in PBEsol. The form and spin that it starts from were the lowest at this charge in HSE06, in a search of many sites, shapes and spins in our DFT code, on an earlier build, in which this charge is stable for some Fermi levels. That leaves out states whose carrier spreads into the host's bands. Such a search misses a lower form in about 4% of cases. r²SCAN relaxed that start, and moved the light atom (Si#1) by ±0.02 Å along three axes. The other force constants began as the perfect supercell's in r²SCAN, with guessed springs for new bonds. Those that a local mode needs were then calculated, by further moves along it, until at least 95% of it lay along calculated moves. That analysis is by our own code. To compare methods, r²SCAN, the screened hybrid HSE06 and the GGAs PBEsol and RPBE were each set to relax the defect in a cell of 64 sites with one k-point, and to move it there along the highest of those modes, up to three (only the highest of a degenerate set), allowing for a small change in their shape. All keep that one lattice. Each method's own would change its values. There is no dispersion term, spin–orbit coupling, temperature or zero-point expansion of the lattice.", "lab_check": "For modes of heavier atoms, r²SCAN passed a check against 45 measured lines in semiconductors, with none in an oxide. It found no mode for one. Its harmonic values of the rest were 2.0% off on average and 9% at worst, and its changes between defects in one host were 8% off, with the right sign in 269 of the 270 that were over 3%. HSE06 was about 2% off, and PBEsol and RPBE 3 to 4% too low. Over both H and heavier atoms, 45 isotope shifts were 4.6% off. Most of the measured lines were read in abstracts, reviews and tables, and no mode in a gap of the host's bands was among them.", "known_error": "No larger cell was tried in this host. In silicon, a cell of this size with this k-mesh mostly gave wavenumbers up to 3% lower than one of 216 sites, and another structure for H beside Pt or Ag. Harder PAW files at 950 eV changed 115 defects' modes by 0.5% on average and 7% at most. Moving every atom changed three defects' by at most 0.2%. A mode near a band's edge can count as local in one cell and not in another, and one can be missed if it's weakly localised, above all in a gap, or if it lies mostly on a displaced neighbour. Under 1,000 cm⁻¹ HSE06's values, which come from its forces, are now and then rough. ", "definitions": "A local mode here lies outside the perfect crystal's phonon bands (over 1% above their top, or in a gap and 2.5% clear of them), and has at least 30% of its kinetic energy on the light atoms and their neighbours. The defect's other atoms may have modes of their own, which are given apart, and only where they were calculated and lie over 2% above the bands. The point group is that of the atoms within about 3 Å of the defect, to 0.05 Å. Modes that it makes degenerate are given as one, at their mean, since the cell's shape and its k-points can split them, and can lower the point group too. Wavenumbers are harmonic unless they're called anharmonic, and are for each element's commonest isotope. Whether a mode shows in infrared absorption or Raman scattering isn't calculated. A light atom's force constants and own wavenumbers are with every other atom held, along its three principal axes, and aren't lines of a spectrum. Its quartiles are those of the wavenumbers among which its kinetic energy along that axis is shared once all atoms move. Inside the host's bands these are rough, since they rest mostly on the perfect crystal's force constants, and are no sharp lines. A small v is a vacancy.", "notes": ["The perfect host's force constants were partly calculated with the PAW file In_d_GW in place of In_d.", "In r²SCAN an empty level lies only 0.20 eV above a filled one of the same spin, which can soften its modes too much."], "structure_in_r²SCAN": {"shape": "One Si lies on a 4-fold site of Ga, with 4 As at 2.40 to 2.43 Å. A 4-fold site of In is empty, 4.14 Å from the Si.", "point_group": "C1", "atoms_Å": {"Si#1": "0.000 0.000 0.000", "As#2": "-1.922 -0.285 -1.404", "As#3": "0.057 -2.004 1.354", "As#4": "2.032 -0.008 -1.323", "As#5": "0.055 2.022 1.347", "As#6": "-0.272 -2.085 -4.447", "As#7": "-2.038 -3.880 -1.472", "As#8": "-3.827 -2.084 -4.451"}, "largest_force_left_eV/Å": 0.009}, "electrons_in_r²SCAN": {"net_spin_μB": 2, "moments_in_the_atoms'_spheres_μB": {"As#2": 0.1, "As#6": 0.16, "As#7": 0.16, "As#8": 0.16}, "least_gap_within_one_spin_at_the_k_point_eV": 0.2, "energies_of_other_net_spins_above_it_unrelaxed_with_64_sites_and_one_k_point_eV": {"0 μB, with every electron paired (opposed spins weren't tried, and may lie lower)": 0.19, "4 μB": 1.45}}, "top_of_the_host's_phonon_bands_in_r²SCAN": "267 cm⁻¹, from the force constants of a perfect cell of 216 sites. Those lack the long-range field of the longest longitudinal optical waves, which may lie higher, or in a gap. Without that field a gap among the optical bands can also close, and a mode in it then isn't listed.", "local_modes": [{"r²SCAN_wavenumber_cm⁻¹": 353, "degeneracy": 1, "lies": "32% above the host's phonon bands", "shares_of_its_kinetic_energy": {"Si#1": 0.83, "As#2": 0.1, "As#5": 0.04}, "moves_for_a_longest_of_1": {"Si#1": "0.64 0.52 0.58", "As#2": "-0.16 -0.03 -0.13", "As#3": "-0.03 -0.04 -0.02", "As#4": "-0.06 -0.02 -0.01", "As#5": "-0.03 -0.11 -0.09"}, "changes_of_bonds_with_those_moves": {"Si#1–As#2": 1.12, "Si#1–As#3": 0.11, "Si#1–As#4": -0.26, "Si#1–As#5": -0.9}, "direction_of_Si#1's_move": "55° from the c axis", "isotopes_in_r²SCAN": [{"change": "³⁰Si in place of ²⁸Si at Si#1", "wavenumber_cm⁻¹": 344, "shift_cm⁻¹": -9.9}], "by_method_with_64_sites_and_one_k_point_cm⁻¹": {"r²SCAN": 359, "HSE06": 373, "PBEsol": 341, "RPBE": 355}, "methods'_range_as_%_of_their_mean": 8.8}, {"r²SCAN_wavenumber_cm⁻¹": 341, "degeneracy": 1, "lies": "28% above the host's phonon bands", "shares_of_its_kinetic_energy": {"Si#1": 0.82, "As#3": 0.09, "As#4": 0.05}, "moves_for_a_longest_of_1": {"Si#1": "0.29 0.54 -0.79", "As#2": "0.01 -0.02 0.07", "As#3": "0.00 -0.15 0.14", "As#4": "-0.11 -0.03 0.11", "As#5": "-0.02 -0.04 0.04"}, "changes_of_bonds_with_those_moves": {"Si#1–As#2": -0.21, "Si#1–As#3": 1.09, "Si#1–As#4": -0.82}, "direction_of_Si#1's_move": "38° from the c axis", "isotopes_in_r²SCAN": [{"change": "³⁰Si in place of ²⁸Si at Si#1", "wavenumber_cm⁻¹": 331, "shift_cm⁻¹": -9.4}], "by_method_with_64_sites_and_one_k_point_cm⁻¹": {"r²SCAN": 339, "HSE06": 351, "PBEsol": 336, "RPBE": 340}, "methods'_range_as_%_of_their_mean": 4.7}, {"r²SCAN_wavenumber_cm⁻¹": 333, "degeneracy": 1, "lies": "25% above the host's phonon bands", "shares_of_its_kinetic_energy": {"Si#1": 0.82, "As#4": 0.07, "As#5": 0.05, "As#3": 0.03}, "moves_for_a_longest_of_1": {"Si#1": "-0.72 0.67 0.20", "As#2": "0.08 -0.01 0.03", "As#3": "0.04 -0.11 0.04", "As#4": "0.15 -0.04 -0.08", "As#5": "0.02 -0.13 -0.08"}, "changes_of_bonds_with_those_moves": {"Si#1–As#2": -0.46, "Si#1–As#3": 0.57, "Si#1–As#4": 0.88, "Si#1–As#5": -0.8}, "direction_of_Si#1's_move": "79° from the c axis", "isotopes_in_r²SCAN": [{"change": "³⁰Si in place of ²⁸Si at Si#1", "wavenumber_cm⁻¹": 324, "shift_cm⁻¹": -9.2}], "by_method_with_64_sites_and_one_k_point_cm⁻¹": {"r²SCAN": 330, "HSE06": 346, "PBEsol": 325, "RPBE": 329}, "methods'_range_as_%_of_their_mean": 6.5}], "light_atoms_in_r²SCAN": [{"atom": "Si#1", "neighbours_Å": {"As#2": 2.397, "As#3": 2.419, "As#4": 2.425, "As#5": 2.431}, "principal_axes": [{"axis": "-0.64 -0.57 -0.51", "force_constant_eV/Å²": 10.9, "own_wavenumber_cm⁻¹": 326, "quartiles_cm⁻¹": [350, 350, 350]}, {"axis": "-0.25 -0.48 0.84", "force_constant_eV/Å²": 10.1, "own_wavenumber_cm⁻¹": 313, "quartiles_cm⁻¹": [340, 340, 340]}, {"axis": "-0.73 0.67 0.16", "force_constant_eV/Å²": 9.63, "own_wavenumber_cm⁻¹": 306, "quartiles_cm⁻¹": [330, 330, 330]}]}], "bonds_by_method_with_64_sites_and_one_k_point_Å": {"mean from Si#1 to As#2, As#3, As#4 and As#5": {"r²SCAN": 2.421, "HSE06": 2.417, "PBEsol": 2.434, "RPBE": 2.427}}, "host_crystal": {"primitive_cell_Å": ["4.1530 0.0000 0.0000", "0.0000 4.1530 0.0000", "0.0000 0.0000 5.9224"], "supercell_matrices": {"64 sites": [[2, -2, 0], [2, 2, 0], [0, 0, 2]]}}, "run_times": ["r²SCAN relaxation, force constants and local modes, in VASP, in the small cell, on a 2×2×2 k-mesh (63 atoms): 5,386 s on 32 vCPUs (Intel Xeon).", "r²SCAN relaxation and displacements, in VASP, in the small cell (63 atoms): 1,094 s on 32 vCPUs (AMD EPYC).", "HSE06 relaxation and displacements, in VASP, in the small cell (63 atoms): 6,119 s on 32 vCPUs (AMD EPYC).", "PBEsol relaxation and displacements, in VASP, in the small cell (63 atoms): 650 s on 32 vCPUs (AMD EPYC).", "RPBE relaxation and displacements, in VASP, in the small cell (63 atoms): 552 s on 32 vCPUs (Intel Xeon).", "r²SCAN single point at another spin, in VASP, in the small cell (63 atoms): 225 s on 16 vCPUs (Intel Xeon).", "r²SCAN single point at another spin, in VASP, in the small cell (63 atoms): 198 s on 32 vCPUs (AMD EPYC)."]}